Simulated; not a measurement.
{"formula": "KLaPo2", "space_group": "R-3m", "property": "band gap", "method": {"name": "HSE06, without phonons or spin–orbit coupling, but for the values that name the coupling", "program": "dft", "known_error": "We have no test against measurement on compounds of Po or At, and in our tests on 56 of Tl, Pb or Bi, HSE06 without spin–orbit coupling missed the measured gap by 0.5 eV on average, and was usually too wide."}, "notes": ["The change that spin–orbit coupling makes to the gap is from HSE06 made self-consistent with it.", "The gap with the coupling is the one to compare with measurement.", "In our tests on 16 gaps under 4 eV, HSE06 with the coupling was 0.2 eV narrower than measured on average, and it can be 1 eV narrower in an ionic crystal.", "Coordinates of k are in the reciprocal axes of the conventional cell.", "The remaining notes are on the crystal's structure and ground state.", "Nearly all the compounds of Po from which the hull is built are copies of like elements' compounds, so a missing competing phase is likelier than usual."], "structure": {"cell": {"a": 4.772, "c": 24.775}, "sites": [["K", "3a", 0, 0, 0], ["La", "3b", 0, 0, 0.5], ["Po", "6c", 0, 0, 0.241]], "relaxed_in": "r²SCAN+rVV10", "starting_structure": "a guess, made by putting other elements into another crystal's structure, with its cell estimated from like compounds, by learned potentials and a fit to DFT's volumes"}, "values": {"band_gap_eV": 1.9, "gap_type": "indirect", "valence_top_at": "Γ", "conduction_bottom_at": "zone-boundary point k = (0, 0.5, 1)", "least_direct_gap_eV": 2.58, "least_direct_gap_at": "zone-boundary point k = (0, 0.5, 1)", "band_gap_with_spin_orbit_eV": 1.1, "least_direct_gap_with_spin_orbit_eV": 1.93}, "ground_state": {"method": "r²SCAN+rVV10", "program": "dft", "energy_above_hull_meV_per_atom": 0, "band_gap_eV": 1.68, "band_gap_with_spin_orbit_eV": 1.0, "magnetic_order": "none"}, "run_times": {"this_property": ["HSE06 single point with band energies, 2 runs (4 atoms): 10 s (25 k-points, bands at 1 k-point) and 22 s (64 k-points, bands at 2 k-points) on 16 vCPUs (Intel Xeon).", "HSE06+SOC single point with band energies (4 atoms, 25 k-points, bands at 1 k-point): 1.8 min on 16 vCPUs (Intel Xeon).", "Together these used 37 vCPU-minutes."]}}